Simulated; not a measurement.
{"formula": "MgPdIn2", "space_group": "Cmcm", "property": "Bader charges", "method": {"name": "r²SCAN, with Bader's analysis of the density", "program": "our DFT code", "known_error": "In our tests on over 100 crystals, our DFT code's and VASP's mean charges of an element differed by 0.01 e in the median, and by about 0.3 e at most, in perchlorates, where our DFT code's match a calculation with all the electrons."}, "notes": ["A Bader charge is not an oxidation state: in a salt it's usually smaller, and in an alloy it also counts how the atoms share the space.", "Our own script averages the atoms' charges, and gives any maximum of the density on a bond between two like atoms of a non-metal or metalloid to those atoms.", "Electrons between the atoms, as in an electride, count as an atom's unless the density has a maximum there."], "values": {"mean_charges_e": {"Mg": 1.54, "Pd": -1.43, "In": -0.06}, "mean_basin_volumes_Å3": {"Mg": 7.3, "Pd": 25.7, "In": 24.1}}, "structure": {"cell": {"a": 3.609, "b": 10.253, "c": 8.777}, "sites": [["Mg", "4c", 0, 0.0561, 0.25], ["Pd", "4c", 0, 0.7661, 0.25], ["In", "8f", 0, 0.3632, 0.0426]], "relaxed_in": "r²SCAN", "starting_structure": "a guess, made by putting other elements into another crystal's structure, and relaxing or resizing it with learned potentials"}, "ground_state": {"method": "r²SCAN", "program": "our DFT code", "energy_above_hull_meV_per_atom": 0, "magnetic_order": "none"}, "run_times": {"this_property": ["Our DFT code, r²SCAN single point with Bader charges (8 atoms, 600 k-points): 29 s on 4 vCPUs (AMD EPYC)."]}}